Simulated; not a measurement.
{"material": "R-3m Y₂C(0001) on Pnma CaSc₂O₄(100)", "family": "metals on semiconductors and insulators", "design": {"substrate": "CaSc2O4", "film": "Y2C", "fit": 1}, "method": "One abrupt interface between two stoichiometric slabs in vacuum, at 0 K, with the film strained to the substrate. Indices are on the axes of each space group's standard setting. Each crystal was relaxed beforehand in r²SCAN+rVV10 in VASP. The learned potential PET-MAD ranked its faces and endings, and with D3 chose the arrangement, and but for magnetic metals and some other magnets set the film's thinning and inner displacements and each slab's far face, which DFT holds as they are. r²SCAN+rVV10 in our DFT code (PAW, 480 eV, dipole correction) relaxed up to 6 Å on each side of the interface, and the same atoms of each slab alone, for up to three pairs of endings. The values are those of the pair with the highest work of separation less the cost of its two cuts, which is the potential's less what the bare slabs gain in DFT. Band edges are those of the unstrained bulk crystals in HSE06, plus any spin–orbit shift from r²SCAN in VASP, lined up by the atoms' potentials in each slab's middle, and followed to the interface along any field there.", "check_against_measurements": {"summary": "The barriers were compared with published measurements on 249 pairs, whatever face was measured and with a pair's two barriers related by its measured gap, and were 0.45 eV off for electrons and 0.53 for holes (root mean square), with the largest misses on wide gaps. Their differences between two substrates under one metal beat predicting none, though for electrons only narrowly without the gaps of over 5 eV, but those between two metals on one substrate didn't: they were 0.44 eV off against 0.38, though 70% of those measured at 0.2 eV or more had the right sign. The works were compared with those of 62 pairs, mostly from liquid drops on ceramics or glass and then raised by 28% (the median by which the solid metals' calculated surface energies exceed their liquids' measured surface tensions), and were 0.76 J/m² too high on average, most of all on nitrides, SiC and diamond, and their differences were worse than predicting none (1.04 against 0.54 J/m²). The dipole is unchecked. Where two metals' barriers were calculated to differ by 0.65 eV or more, the measured difference was typically a third of that, so a ranking of metals is the calculation's, and may not hold in real contacts. The 25 electron barriers that were calculated at 0.6 eV or less, with 1.5 eV or more for holes, were 0.5 eV too low on average. About a fifth of the library was added after this comparison: most of its magnets, ordered alloys and semimetals, every crystal of over 24 atoms, and those with Pr, Nd or a noble gas. Eleven electron barriers with those metals, seven of them Cr's, were then 0.77 eV off, or 0.43 without Cr on BN, which was 2.2 eV too low. Three more were stopped unfinished.", "properties": {"electron barrier": {"bar": "missed, with an error in a change of substrate of 0.63 eV, against a bar of 0.40 and 1.31 for predicting no change", "least_change_taken_as_resolved": "0.65 eV"}, "hole barrier": {"bar": "missed, with an error in a change of substrate of 0.80 eV, against a bar of 0.40 and 1.71 for predicting no change", "least_change_taken_as_resolved": "0.8 eV"}}, "failed": {"a barrier's change between two metals on one substrate": "an error of 0.44 eV, against a bar of 0.40 and 0.38 for predicting no change", "work of separation": "an error in a change of 1.04 J/m², against a bar of 0.45 and 0.54 for predicting no change"}}, "known_limit": "Against measurements of liquid metals on crystals with a gap, this method's works of separation did worse than predicting no change. They are those of ideal, clean faces, and can be many times the measured ones, above all on diamond, SiC and nitrides.", "warnings": ["Only those faces of CaSc₂O₄ that have small cells were tried, so it may have one of lower energy.", "Nothing tests how far the two crystals would react in time, or whether this interface could be grown. Other faces, endings or oxygen contents can give very different values."], "caution": "Some of these results are doubtful; see the notes after them.", "substrate": {"formula": "CaSc2O4", "space_group": "Pnma", "lattice_lengths_A": [9.422, 3.139, 11.103], "face": "(100)", "cells_in_the_ending": 1, "outer_planes_before_relaxing": "Ca, O at 0.3 Å, O at 1.1 Å, Sc₂O at 1.6 Å (the cut goes through a plane of Ca₂, and leaves it partly filled, with Ca)", "on_the_relaxed_bare_face": "each element's outermost atom lies at a depth of 0.0 Å for Ca, 0.1 Å for O and 1.3 Å for Sc", "hse06_gap_eV": 5.2, "r2scan_rvv10_gap_without_spin_orbit_coupling_eV": 3.99, "spin_orbit_coupling_included": false, "bare_ionisation_energy_eV": 5.53, "bare_electron_affinity_eV": 0.33}, "film": {"formula": "Y2C", "space_group": "R-3m", "lattice_lengths_A": [3.61, 3.61, 18.305], "face": "(0001)", "cells_in_the_ending": 1, "outer_planes_before_relaxing": "Y, C at 1.3 Å, Y at 2.7 Å", "on_the_relaxed_bare_face": "each element's outermost atom lies at a depth of 0.0 Å for Y and 1.2 Å for C", "note": "The lattice lengths are the unstrained crystal's, and the bare levels the strained film's.", "bare_work_function_eV": 3.94}, "fit": "6 cells of Y₂C(0001) on 2 of CaSc₂O₄(100), with [10-10] along [010], in 69.7 Å² and 148 atoms; the film is strained by +2.5% and +0.4% in the plane and −0.7% along its normal", "values": {"electron_barrier_eV": 1.17, "hole_barrier_eV": 4.03, "work_of_separation_J_per_m2": 0.78, "shortest_distance_across_A": 2.24, "interface_dipole_eV": 2.44}, "standard_errors": {}, "definitions": {"electron_barrier_eV": "The substrate's conduction edge less the Fermi level.", "hole_barrier_eV": "The Fermi level less the substrate's valence edge.", "work_of_separation_J_per_m2": "The energy to part the interface into two relaxed slabs, with the film still strained.", "shortest_distance_across_A": "The shortest distance between an atom of the substrate and one of the film.", "interface_dipole_eV": "How far joining raises the film's levels against the substrate's, from where a common vacuum level puts them."}, "search": ["the learned potential PET-MAD, with D3's dispersion, relaxed 32 placings, and has a work of separation of 0.97 J/m² for this one", "CaSc₂O₄ ends, before relaxing and in one cell of its face, in Ca, O at 0.3 Å, O at 1.1 Å, Sc₂O at 1.6 Å (the cut goes through a plane of Ca₂, and leaves it partly filled, with Ca)", "Y₂C ends, before relaxing and in one cell of its face, in Y, C at 1.3 Å, Y at 2.7 Å"], "other_endings": [], "bonding": "shortest distance across 2.24 Å (Y–O, the film's atom first); contacts within 1.17 times their covalent radii and 0.7 Å of both atoms' shortest: Y–O 5.7 per nm² at 2.24–2.98 Å, Y–Ca 5.7 per nm² at 2.95–3.31 Å, Y–Sc 5.7 per nm² at 3.68–4.18 Å", "structure": {"cell_A": [[6.279, 0.0, 0.0], [0.0, 11.103, 0.0], [0.0, 0.0, 43.2]], "symbols": "Ca O O Sc O Sc O O Sc Sc O O O Ca Ca O O Sc O Sc O O Sc Sc O O O Ca Ca O O Sc O Sc O O Sc Sc O O O Ca Ca O O O Sc Sc O O Sc Sc O O O Ca Ca O O Sc O Sc O O Sc Sc O O O Ca Ca O O Sc O Sc O O Sc Sc O O O Ca Ca O O Sc O Sc O O Sc Sc O O O Ca Ca O O O Sc Sc O O Sc Sc O O O Ca Y C Y Y C Y Y C Y Y C Y Y C Y Y C Y Y C Y Y C Y Y C Y Y C Y Y C Y Y C Y", "substrate_atoms": 112, "positions_from_the_learned_potential_A": [[2.36, 9.28, 7.22], [0.79, 7.64, 7.36], [0.79, 10.88, 7.92], [2.35, 1.17, 8.63], [2.36, 4.76, 8.53], [2.35, 6.74, 8.52], [0.78, 2.29, 9.09], [2.36, 8.76, 9.48], [0.79, 4.31, 9.72], [0.79, 9.88, 10.07], [0.79, 6.43, 9.98], [2.36, 0.26, 10.4], [2.35, 3.62, 11.2], [0.78, 1.82, 11.56], [2.36, 7.18, 11.6], [0.78, 9.2, 11.99], [0.78, 5.81, 12.76], [2.35, 4.36, 13.18], [2.35, 0.84, 13.18], [2.35, 9.86, 13.27], [0.78, 3.15, 13.74], [2.35, 7.95, 14.13], [0.78, 1.25, 14.6], [0.78, 6.74, 14.69], [0.78, 10.26, 14.69], [2.35, 5.29, 15.1], [2.35, 1.92, 15.9], [0.78, 3.85, 16.24], [2.35, 9.4, 16.34], [0.78, 7.47, 16.68], [0.78, 10.84, 17.47], [2.35, 1.19, 17.89], [2.35, 4.71, 17.89], [2.35, 6.8, 17.98], [0.78, 2.4, 18.45], [2.35, 8.7, 18.84], [0.78, 4.31, 19.31], [0.78, 9.91, 19.4], [0.78, 6.4, 19.4], [2.35, 0.26, 19.82], [2.36, 3.58, 20.58], [0.78, 1.64, 20.9], [2.36, 7.31, 20.99], [0.78, 9.18, 21.47], [0.81, 5.77, 22.15], [2.35, 0.78, 22.63], [2.36, 4.34, 22.43], [2.35, 9.78, 22.88], [0.77, 3.12, 23.04], [2.36, 7.82, 23.52], [0.8, 1.13, 23.95], [0.8, 6.72, 24.03], [0.78, 10.28, 24.23], [2.36, 5.2, 24.55], [2.34, 1.96, 25.22], [0.78, 3.77, 25.14], [5.5, 9.28, 7.22], [3.93, 7.64, 7.36], [3.93, 10.88, 7.92], [5.49, 1.17, 8.63], [5.49, 4.76, 8.53], [5.49, 6.74, 8.52], [3.92, 2.29, 9.09], [5.5, 8.76, 9.48], [3.93, 4.31, 9.72], [3.93, 9.88, 10.07], [3.93, 6.43, 9.98], [5.49, 0.26, 10.4], [5.49, 3.62, 11.2], [3.92, 1.82, 11.56], [5.5, 7.18, 11.6], [3.92, 9.2, 11.99], [3.92, 5.81, 12.76], [5.49, 4.36, 13.18], [5.49, 0.84, 13.18], [5.49, 9.86, 13.27], [3.92, 3.15, 13.74], [5.49, 7.95, 14.13], [3.92, 1.25, 14.6], [3.92, 6.74, 14.69], [3.92, 10.26, 14.69], [5.49, 5.29, 15.1], [5.49, 1.92, 15.9], [3.92, 3.85, 16.24], [5.49, 9.4, 16.34], [3.92, 7.47, 16.68], [3.92, 10.84, 17.47], [5.49, 1.19, 17.89], [5.49, 4.71, 17.89], [5.49, 6.8, 17.98], [3.92, 2.4, 18.45], [5.49, 8.7, 18.84], [3.92, 4.31, 19.31], [3.92, 9.91, 19.4], [3.92, 6.4, 19.4], [5.49, 0.26, 19.82], [5.49, 3.59, 20.57], [3.93, 1.64, 20.9], [5.5, 7.32, 21.0], [3.92, 9.19, 21.47], [3.91, 5.77, 22.14], [5.49, 0.79, 22.65], [5.49, 4.37, 22.43], [5.49, 9.77, 22.9], [3.94, 3.12, 23.05], [5.5, 7.81, 23.5], [3.92, 1.14, 23.97], [3.92, 6.71, 24.04], [3.92, 10.27, 24.22], [5.5, 5.24, 24.45], [5.45, 1.9, 25.49], [3.93, 3.76, 25.18], [5.62, 3.4, 35.98], [4.57, 5.26, 34.71], [3.52, 3.4, 33.33], [4.52, 5.29, 30.06], [3.41, 3.46, 28.48], [5.59, 3.24, 27.68], [5.62, 7.11, 35.98], [4.57, 8.96, 34.71], [3.52, 7.11, 33.33], [4.59, 8.98, 29.87], [3.49, 7.16, 28.68], [5.57, 7.0, 27.35], [2.48, 5.26, 35.98], [1.43, 7.11, 34.71], [0.39, 5.26, 33.33], [1.39, 7.17, 30.01], [0.34, 5.24, 28.71], [2.41, 5.44, 27.45], [5.62, 10.81, 35.98], [4.57, 1.55, 34.71], [3.52, 10.81, 33.33], [4.56, 1.37, 30.04], [3.56, 10.74, 28.41], [5.6, 10.87, 27.15], [2.48, 8.96, 35.98], [1.43, 10.81, 34.71], [0.39, 8.96, 33.33], [1.43, 10.69, 29.9], [0.39, 8.93, 28.44], [2.46, 8.89, 27.16], [2.48, 1.55, 35.98], [1.43, 3.4, 34.71], [0.39, 1.55, 33.33], [1.47, 3.41, 30.07], [0.35, 1.41, 28.69], [2.43, 1.54, 27.42]], "relaxed_positions_A": [[2.36, 9.28, 7.22], [0.79, 7.64, 7.36], [0.79, 10.88, 7.92], [2.35, 1.17, 8.63], [2.36, 4.76, 8.53], [2.35, 6.74, 8.52], [0.78, 2.29, 9.09], [2.36, 8.76, 9.48], [0.79, 4.31, 9.72], [0.79, 9.88, 10.07], [0.79, 6.43, 9.98], [2.36, 0.26, 10.4], [2.35, 3.62, 11.2], [0.78, 1.82, 11.56], [2.36, 7.18, 11.6], [0.78, 9.2, 11.99], [0.78, 5.81, 12.76], [2.35, 4.36, 13.18], [2.35, 0.84, 13.18], [2.35, 9.86, 13.27], [0.78, 3.15, 13.74], [2.35, 7.95, 14.13], [0.78, 1.25, 14.6], [0.78, 6.74, 14.69], [0.78, 10.26, 14.69], [2.35, 5.29, 15.1], [2.35, 1.92, 15.9], [0.78, 3.85, 16.24], [2.35, 9.4, 16.34], [0.78, 7.47, 16.68], [0.78, 10.84, 17.47], [2.35, 1.19, 17.89], [2.35, 4.71, 17.89], [2.35, 6.8, 17.98], [0.78, 2.4, 18.45], [2.35, 8.7, 18.84], [0.78, 4.31, 19.31], [0.78, 9.91, 19.4], [0.78, 6.4, 19.4], [2.35, 0.26, 19.82], [2.36, 3.59, 20.56], [0.78, 1.65, 20.93], [2.36, 7.32, 21.03], [0.78, 9.21, 21.44], [0.8, 5.77, 22.13], [2.35, 0.79, 22.62], [2.36, 4.37, 22.45], [2.35, 9.78, 22.88], [0.78, 3.11, 23.02], [2.36, 7.8, 23.41], [0.79, 1.14, 23.97], [0.8, 6.74, 24.07], [0.78, 10.28, 24.21], [2.36, 5.18, 24.5], [2.34, 1.93, 25.24], [0.79, 3.77, 25.14], [5.5, 9.28, 7.22], [3.93, 7.64, 7.36], [3.93, 10.88, 7.92], [5.49, 1.17, 8.63], [5.49, 4.76, 8.53], [5.49, 6.74, 8.52], [3.92, 2.29, 9.09], [5.5, 8.76, 9.48], [3.93, 4.31, 9.72], [3.93, 9.88, 10.07], [3.93, 6.43, 9.98], [5.49, 0.26, 10.4], [5.49, 3.62, 11.2], [3.92, 1.82, 11.56], [5.5, 7.18, 11.6], [3.92, 9.2, 11.99], [3.92, 5.81, 12.76], [5.49, 4.36, 13.18], [5.49, 0.84, 13.18], [5.49, 9.86, 13.27], [3.92, 3.15, 13.74], [5.49, 7.95, 14.13], [3.92, 1.25, 14.6], [3.92, 6.74, 14.69], [3.92, 10.26, 14.69], [5.49, 5.29, 15.1], [5.49, 1.92, 15.9], [3.92, 3.85, 16.24], [5.49, 9.4, 16.34], [3.92, 7.47, 16.68], [3.92, 10.84, 17.47], [5.49, 1.19, 17.89], [5.49, 4.71, 17.89], [5.49, 6.8, 17.98], [3.92, 2.4, 18.45], [5.49, 8.7, 18.84], [3.92, 4.31, 19.31], [3.92, 9.91, 19.4], [3.92, 6.4, 19.4], [5.49, 0.26, 19.82], [5.49, 3.6, 20.55], [3.92, 1.64, 20.93], [5.5, 7.32, 21.03], [3.93, 9.21, 21.44], [3.92, 5.77, 22.13], [5.49, 0.8, 22.64], [5.49, 4.37, 22.45], [5.49, 9.78, 22.89], [3.93, 3.11, 23.04], [5.5, 7.8, 23.46], [3.92, 1.14, 23.97], [3.92, 6.73, 24.08], [3.93, 10.27, 24.19], [5.5, 5.21, 24.45], [5.47, 1.93, 25.47], [3.91, 3.76, 25.19], [5.6, 3.39, 36.0], [4.55, 5.24, 34.73], [3.51, 3.39, 33.35], [4.52, 5.27, 30.09], [3.47, 3.4, 28.57], [5.61, 3.26, 27.65], [5.6, 7.09, 36.0], [4.55, 8.94, 34.73], [3.51, 7.09, 33.35], [4.56, 8.97, 29.98], [3.46, 7.15, 28.79], [5.58, 7.03, 27.41], [2.46, 5.24, 36.0], [1.41, 7.09, 34.73], [0.37, 5.24, 33.35], [1.37, 7.15, 30.11], [0.35, 5.27, 28.74], [2.41, 5.47, 27.46], [5.6, 10.79, 36.0], [4.55, 1.54, 34.73], [3.51, 10.79, 33.35], [4.54, 1.44, 30.09], [3.55, 10.75, 28.49], [5.59, 10.85, 27.24], [2.46, 8.94, 36.0], [1.41, 10.79, 34.73], [0.37, 8.94, 33.35], [1.42, 10.71, 29.97], [0.36, 8.94, 28.54], [2.45, 8.85, 27.27], [2.46, 1.54, 36.0], [1.41, 3.39, 34.73], [0.37, 1.54, 33.35], [1.43, 3.39, 30.08], [0.34, 1.43, 28.7], [2.44, 1.53, 27.43]], "largest_force_eV_per_A": 0.046}, "notes_on_the_results": {"warnings": ["The slab of CaSc₂O₄ carries a field, by which its levels are put 0.12 eV lower at the interface than in its middle. The values are less sure for that.", "CaSc₂O₄'s bare levels, and so the dipole, are those of its partly filled plane, and may be far from a real surface's. So may the line-up, where the crystals hardly bond."]}, "run_times": ["structure search with the learned potential PET-MAD and D3 (148 atoms): 198 s on 16 vCPUs (AMD EPYC).", "r²SCAN+rVV10 potentials and edges of a bulk crystal in our DFT code (28 atoms): 17 s on 16 vCPUs (Intel Xeon).", "HSE06 band edges of a bulk crystal in our DFT code (28 atoms): 17 s on 60 vCPUs (AMD EPYC).", "r²SCAN+rVV10 relaxation of a slab in our DFT code (148 atoms): 1,744 s on 16 vCPUs (Intel Xeon).", "r²SCAN+rVV10 single point of a slab in our DFT code (148 atoms): 317 s on 60 vCPUs (Intel Xeon).", "r²SCAN+rVV10 relaxation of a slab in our DFT code (112 atoms): 406 s on 16 vCPUs (Intel Xeon).", "r²SCAN+rVV10 single point of a slab in our DFT code (112 atoms): 373 s on 16 vCPUs (Intel Xeon).", "r²SCAN+rVV10 relaxation of a slab in our DFT code (36 atoms): 276 s on 16 vCPUs (Intel Xeon).", "r²SCAN+rVV10 single point of a slab in our DFT code (36 atoms): 166 s on 16 vCPUs (Intel Xeon)."]}